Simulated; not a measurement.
{"formula": "Sn3O4", "space_group": "Pbam", "property": "orbital make-up of the electronic states", "method": {"name": "r²SCAN, with Löwdin's projections of the states", "program": "our DFT code", "known_error": "In our tests on 61 crystals, our DFT code and VASP agreed within 0.05 eV on a centre and 1 point on a share nine times in ten, but another choice of orbitals often changes a share by 10 to 60% of itself, and typically moves a centre by 0.1 eV, or by 0.3 for an early metal's d and 0.7 for a metal's p."}, "notes": ["Our DFT code projects the states on free atoms' orbitals, made orthogonal by Löwdin's method, and our own script averages over energy, so counts and shares are approximate.", "A shell's centre is the mean energy of the middle 80% of its filled states, over all its element's atoms, and its marks are the means around their 10% and 90% points. Its count includes its share of the bonds, so a formally empty shell has one too.", "What a shell has below the lowest energy that is counted, as in the 2s bands of N, O and F, is left out, so its count can be short.", "Energies are from the valence-band top, and states are counted down to −12 eV, or −17 for Sn 5s. A shell may have gaps between its marks, so its centre is a mean and needn't be a level. Weight in a distant band can pull a mark far out, and the centre too.", "The shares of the highest filled and the lowest empty state are means over any states that are degenerate with them. Those within 0.3 eV can differ, since a flatter band nearby can outweigh that state.", "The rest of the states lies in shells that aren't named, such as most elements' outer s, or in no orbital, as between the atoms.", "These states are calculated without spin–orbit coupling, which would split Sn 5p.", "The remaining notes are on the crystal's structure and ground state.", "The gap in r²SCAN is typically 20 to 30% too narrow, by our tests."], "caution": "The crystal's structure or ground state is in some doubt; see the notes after the results.", "values": {"filled_shells": {"Sn 5s": {"electrons_per_atom": 1.3, "centre_eV": -5.6, "lower_mark_eV": -8.7, "upper_mark_eV": -0.7}, "Sn 5p": {"electrons_per_atom": 1.1, "centre_eV": -4.42, "lower_mark_eV": -6.8, "upper_mark_eV": -1.3}, "O 2p": {"electrons_per_atom": 5.0, "centre_eV": -4.48, "lower_mark_eV": -7.5, "upper_mark_eV": -2.5}}, "shares_within_0.3_eV_of_the_valence_band_top_percent": {"Sn 5s": 51, "O 2p": 30, "Sn 5p": 17, "the rest": 2}, "shares_within_0.3_eV_of_the_conduction_band_bottom_percent": {"Sn 5p": 61, "O 2p": 19, "Sn 5s": 7, "the rest": 14}, "shares_of_the_highest_filled_state_percent": {"Sn 5s": 53, "O 2p": 30, "Sn 5p": 16, "the rest": 1}, "shares_of_the_lowest_empty_state_percent": {"Sn 5p": 49, "Sn 5s": 18, "O 2p": 13, "the rest": 19}}, "structure": {"cell": {"a": 7.695, "b": 9.302, "c": 3.234}, "sites": [["Sn", "2a", 0, 0, 0], ["Sn", "4h", 0.1054, 0.3164, 0.5], ["O", "4g", 0.1682, 0.1726, 0], ["O", "4h", 0.1219, 0.8959, 0.5]], "relaxed_in": "r²SCAN", "starting_structure": "a guess, made by putting other elements into another crystal's structure, and relaxing or resizing it with learned potentials"}, "ground_state": {"method": "r²SCAN", "program": "our DFT code", "energy_above_hull_meV_per_atom": 118, "magnetic_order": "none"}, "notes_on_the_results": {"notes": ["The remaining notes are on the crystal's structure and ground state.", "Another structure of this formula, one built by analogy with a form of Pb₃O₄, in space group P4_2/mbc, lies 81 meV per atom below the crystal."]}, "run_times": {"this_property": ["Our DFT code, r²SCAN single point with density of states (14 atoms, 96 k-points, 816-point k-mesh for the density of states): 19 s on 16 vCPUs (AMD EPYC)."]}}